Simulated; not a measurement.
{"property": "cleavage with guests", "host": "Si", "host_structure": "diamond-cubic", "plane": "(1 0 0)", "guest": "Bi on Si sites", "coverage": "1.69 per nm², which is 1 in 4 of the plane's own cells", "series": ["The cleavage of diamond-cubic Si on (1 0 0), with guests on Si sites, 1 in 4 cells", "The cleavage of diamond-cubic Si on (1 0 0), with Bi on Si sites"], "definition": "The guests lie in an ordered sheet at the cut. The work of separation is the energy to part the crystal at a cut, per unit area, and so is the sum of the two new faces' energies. The rigid one moves the two sides apart with no atom relaxed, and the traction is its slope with the opening. The relaxed work's change for each guest is the guest's energy on the new face less that in the crystal, which is the segregation energy in Rice and Wang's theory of embrittlement. A negative one weakens the crystal. The number of guests is fixed, as in a fast fracture, and every cell is neutral. The relaxed work takes them from their lowest form in the crystal to their lowest on a face, and the rigid one parts the crystal as it has relaxed around them. The rigid values are those of one cut. The cut one layer further along, or one that leaves the guests on the other half, can be weaker. Other defects of the same atoms in the crystal, such as an interstitial guest beside a vacancy, weren't searched, and may be lower. The z axis is the plane's normal, so a slab's upper face is (1 0 0).", "method": "r²SCAN in VASP 6.6.1 (a patched build), on 56 sites that are 19.0 Å thick, in a cell of 7.69 × 7.69 Å, with about 12.5 Å of vacuum once they're apart. The learned potential PET-MAD ranked the plane's cuts, of which r²SCAN's lowest was taken, and searched the clean faces for a reconstruction in this cell. It then relaxed the guest from the faces' outermost Si sites, and from each sort of Si site in the crystal, in 87 relaxations. r²SCAN relaxed the lowest forms, and every value and structure here is DFT's. In the crystal the plane's lattice and the cell's lean were held, and its height relaxed on the coarser mesh, so the traction at no opening isn't quite zero. Moments were tried with the guest in the crystal and on a face. Proposed forms in which a layer peels off, or a whole dense plane of a clean face slides onto other sites, were left out, since in a metastable crystal they begin another phase. The slab's middle, with 16 of its atoms, was held as in the crystal. The rest was relaxed on 8 k-points, and the energy is on 18 k-points, with Gaussian smearing of 0.1 eV and, where its faces differ, a dipole correction. A relaxation had that only if the slab has a gap and its two vacuum levels differ by over 1 eV. The closed cell has the same points in the plane, and its cut was opened by lengthening its third vector, with fewer points along that as it opens. All values are from plane waves to 600 eV and the PAW datasets Si and Bi_d_GW. Stresses were corrected for the basis's Pulay stress. Moments, parallel on each face, were tried on the atoms that lose bonds, in the rigid cut and in any low slab with a gap under 0.6 eV. A magnetic state is given if it's over 4 meV lower, so where moments are just setting in, a traction can be too high by a few per cent of the peak. PBEsol and r²SCAN+rVV10 repeated the key energies, and the traction at r²SCAN's peak, as single points on its structures, strained to their own lattices, but for r²SCAN+rVV10, which is on r²SCAN's. HSE06 repeated the relaxed work on the unstrained structures and 4 k-points, with r²SCAN's change to the finer mesh added. The other functionals had the starting moments of r²SCAN's magnetic states, and tried no others. Bader's charges are from critic2. Its grid moves them by up to 0.04 e among the perfect crystal's like atoms, whose mean is given. In Si's buckled faces they make the raised atoms positive, though those are usually held to take the electrons, so they aren't a measure of how the dangling bonds are filled. Neighbours are listed out to 2.87 Å, or to 1.22 times the nearest one's distance if that is more, and gaps are those on the k-mesh. There is no spin–orbit coupling, zero-point motion or temperature.", "known_errors": "Values of this sort haven't been checked against measurements. In a few tests, a finer k-mesh, a thicker slab or single points in a second code, our DFT code, moved a guest's change in the relaxed work by about 0.01 eV, or under 1% of its cell's work. A harder search of 9 random cases moved none by over 0.01 eV. Those forms are included, but a face, or a guest on a site, may have a lower one too. The changes in the rigid work and the traction depend far more on the guest's form, and on how it lies to the cut: with N in AlN, two equally low forms give the first as 0.0 and −1.0 eV. ", "doubts": ["Some of these results are doubtful; see the notes after them."], "change_in_the_relaxed_work_eV_per_guest": {"r2SCAN": -2.57, "PBEsol": -1.87, "r2SCAN+rVV10": -2.51, "HSE06": -2.56}, "agreement_on_that_change": "The methods agree on the sign. They span 0.7 eV, or 29% of their mean size.", "change_in_the_relaxed_work_percent": {"r2SCAN": -23.8, "PBEsol": -18.9, "r2SCAN+rVV10": -21.2, "HSE06": -24.1}, "change_in_the_rigid_work_eV_per_guest": {"r2SCAN": -3.79, "PBEsol": -3.2, "r2SCAN+rVV10": -3.74}, "change_in_the_peak_traction_percent": {"r2SCAN": -13.5, "PBEsol": -13.9, "r2SCAN+rVV10": -13.2}, "agreement_on_the_traction's_change": "The methods agree on the sign. They span 0.7 percentage points, or 5% of their mean size.", "relaxed_work_of_separation_J_per_m2": {"with_guests": {"r2SCAN": 2.23, "PBEsol": 2.17, "r2SCAN+rVV10": 2.52, "HSE06": 2.18}, "clean": {"r2SCAN": 2.93, "PBEsol": 2.68, "r2SCAN+rVV10": 3.2, "HSE06": 2.87}}, "peak_traction_GPa": {"with_guests": {"r2SCAN": 29.2, "PBEsol": 25.9, "r2SCAN+rVV10": 29.4}, "clean": {"r2SCAN": 33.8, "PBEsol": 30.1, "r2SCAN+rVV10": 33.9}}, "cut": {"bonds_broken_in_the_cell": "8 Si–Si of 2.36 Å", "outermost_atoms": "4 Si on both faces", "gap_between_its_atomic_planes_ang": 1.36}, "perfect_crystal_r2SCAN": {"space_group": "Fd-3m (227)", "conventional_cell_to_which_the_indices_refer": {"a_ang": 5.44}, "gap_eV": 0.8, "atoms": [{"element": "Si", "neighbours_ang": "4 Si at 2.356", "bader_charge_e": 0.0}]}, "guest_in_the_crystal_r2SCAN": {"distance_from_the_cut's_middle_ang": 0.73, "neighbours_ang": "4 Si at 2.626", "bader_charge_e": -0.23, "expansion_along_the_normal_ang": 0.14, "gap_eV": 0.0, "starts_on_the_coarser_mesh": [{"start": "one of the search's", "ended": "as the one given"}, {"start": "a shake of the best", "energy_eV": 0.0}], "structure": {"cell_ang": [[7.693, 0.0, 0.0], [0.0, 7.693, 0.0], [-1.923, -1.923, 19.178]], "atoms_ang": ["Si -0.203 1.922 0.860", "Si 3.870 3.887 2.113", "Si 1.925 3.847 3.445", "Si 5.768 5.768 4.884", "Si 3.830 5.769 6.204", "Si 7.700 7.699 7.535", "Si 5.777 7.695 8.892", "Si 9.611 9.610 10.273", "Si 7.690 9.615 11.635", "Si 11.542 11.542 12.924", "Si 9.651 11.541 14.309", "Si 13.423 13.440 15.696", "Si 11.540 13.452 17.119", "Si -0.012 5.769 0.690", "Si 3.870 7.653 2.115", "Si 1.923 7.692 3.448", "Si 5.768 9.618 4.817", "Si 3.844 9.617 6.179", "Si 7.700 11.534 7.549", "Si 5.772 11.538 8.904", "Si 9.611 13.470 10.260", "Si 7.693 13.466 11.630", "Si 11.542 15.386 12.993", "Si 9.618 15.387 14.361", "Si 13.423 17.334 15.693", "Si 11.541 17.322 17.118", "Si 15.387 19.234 18.514", "Si 4.047 1.924 0.857", "Si 7.669 3.887 2.116", "Si 5.768 3.880 3.497", "Si 9.618 5.768 4.815", "Si 7.710 5.767 6.199", "Si 11.533 7.699 7.548", "Si 9.610 7.700 8.904", "Si 13.469 9.610 10.260", "Si 11.543 9.600 11.610", "Si 15.385 11.541 12.991", "Si 13.430 11.542 14.311", "Si 17.351 13.440 15.693", "Si 15.386 13.263 16.951", "Si 19.233 15.387 18.473", "Si 3.858 5.770 0.689", "Si 7.670 7.651 2.116", "Si 5.769 7.659 3.499", "Si 9.618 9.618 4.810", "Si 7.695 9.620 6.173", "Si 11.533 11.534 7.552", "Si 9.615 11.533 8.917", "Si 13.469 13.470 10.256", "Si 11.541 13.480 11.604", "Si 15.386 15.386 12.998", "Si 13.463 15.385 14.363", "Si 17.352 17.334 15.692", "Si 15.388 17.512 16.949", "Si 19.233 19.233 18.493", "Bi 15.385 15.388 18.493"]}}, "guest_on_a_face_r2SCAN": {"face": "upper", "height_over_the_host's_outermost_atom_ang": 0.57, "neighbours_ang": "2 Si at 2.682, 1 Si at 2.758", "bader_charge_e": 0.09, "moment_muB": 0.03, "slab_gap_eV": 0.28, "ionisation_energy_of_the_highest_filled_level_which_may_be_a_surface_state_eV": {"upper_face": 4.73, "lower_face": 5.25}, "moment_muB_per_cell": 1.0, "starts_on_the_coarser_mesh": [{"start": "one of the search's", "energy_eV": 0.15, "face": "upper", "height_over_the_host's_outermost_atom_ang": 0.27, "neighbours_ang": "2 Si at 2.682, 1 Si at 2.816"}, {"start": "one of the search's", "energy_eV": 0.26, "face": "upper", "height_over_the_host's_outermost_atom_ang": 0.39, "neighbours_ang": "2 Si at 2.709, 1 Si at 2.745"}, {"start": "a trial of moments", "energy_eV": 0.06, "face": "upper", "height_over_the_host's_outermost_atom_ang": 0.35, "neighbours_ang": "2 Si at 2.678, 1 Si at 2.811", "moment_muB": 0.04}, {"start": "a trial of moments", "energy_eV": 0.12, "face": "upper", "height_over_the_host's_outermost_atom_ang": 0.51, "neighbours_ang": "2 Si at 2.703, 1 Si at 2.768", "moment_muB": 0.0}, {"start": "a shake of the best", "ended": "as the one given"}], "structure": {"cell_ang": [[7.693, 0.0, 0.0], [0.0, 7.693, 0.0], [0.0, 0.0, 30.2]], "atoms_ang": ["Si -0.992 1.923 6.839", "Si 3.953 3.740 7.572", "Si 1.922 3.846 8.821", "Si 5.801 5.772 10.438", "Si 3.827 5.770 11.690", "Si 7.693 7.693 13.050", "Si 5.770 7.693 14.410", "Si 9.617 9.617 15.770", "Si 7.693 9.617 17.130", "Si 11.563 11.540 18.499", "Si 9.615 11.540 19.804", "Si 13.463 13.463 21.325", "Si 11.448 13.490 22.578", "Si -0.634 5.770 6.125", "Si 3.955 7.796 7.575", "Si 1.922 7.693 8.821", "Si 5.738 9.619 10.437", "Si 3.778 9.617 11.693", "Si 7.693 11.540 13.050", "Si 5.770 11.540 14.410", "Si 9.617 13.463 15.770", "Si 7.693 13.463 17.130", "Si 11.583 15.387 18.477", "Si 9.624 15.387 19.733", "Si 13.463 17.310 21.326", "Si 11.448 17.281 22.578", "Si 16.140 19.232 23.612", "Si 4.479 1.921 6.126", "Si 7.584 3.951 7.573", "Si 5.769 3.849 9.109", "Si 9.645 5.770 10.229", "Si 7.760 5.770 11.693", "Si 11.540 7.693 13.050", "Si 9.617 7.693 14.410", "Si 13.463 9.617 15.770", "Si 11.540 9.617 17.130", "Si 15.361 11.540 18.497", "Si 13.462 11.540 19.925", "Si 17.307 13.497 21.093", "Si 15.480 13.486 22.561", "Si 18.626 15.385 23.831", "Si 4.837 5.767 6.839", "Si 7.584 7.588 7.574", "Si 5.769 7.696 9.111", "Si 9.587 9.616 10.229", "Si 7.712 9.617 11.689", "Si 11.540 11.540 13.050", "Si 9.617 11.540 14.410", "Si 13.463 13.463 15.770", "Si 11.540 13.463 17.130", "Si 15.349 15.387 18.482", "Si 13.463 15.386 19.928", "Si 17.306 17.276 21.094", "Si 15.480 17.284 22.563", "Si 18.447 19.232 23.636", "Bi 15.928 15.383 24.402"]}}, "clean_slab_r2SCAN": {"slab_gap_eV": 0.26, "ionisation_energy_of_the_highest_filled_level_which_may_be_a_surface_state_eV": 5.23, "largest_move_from_the_crystal's_sites_ang": 1.15, "gain_over_the_plane's_own_cell_by_reconstructing_J_per_m2": 1.78}, "rigid_opening_with_guests_r2SCAN": {"columns": ["opening_ang", "energy_J_per_m2", "traction_GPa", "gap_eV", "largest_moment_muB"], "rows": ["0 | 0.0 | -0.26 | 0.0 | –", "0.25 | 0.252 | 19.1 | 0.0 | –", "0.45 | 0.734 | 28.2 | 0.0 | –", "0.54 | 0.995 | 29.2 | 0.0 | –", "0.65 | 1.312 | 28.1 | 0.0 | –", "0.9 | 1.963 | 23.4 | 0.0 | –", "1.4 | 2.885 | 13.4 | 0.0 | 0.06", "2.2 | 3.554 | 4.44 | 0.0 | 0.17", "apart | 3.851 | – | 0.0 | 0.2"]}, "rigid_opening_clean_r2SCAN": {"columns": ["opening_ang", "energy_J_per_m2", "traction_GPa", "gap_eV"], "rows": ["0 | 0.0 | 0.0 | 0.78", "0.25 | 0.279 | 21.0 | 0.52", "0.45 | 0.817 | 31.7 | 0.14", "0.59 | 1.286 | 33.8 | 0.0", "0.65 | 1.487 | 33.5 | 0.0", "0.9 | 2.298 | 28.2 | 0.0", "1.4 | 3.482 | 18.0 | 0.0", "2.2 | 4.394 | 6.51 | 0.0", "apart | 4.877 | – | 0.0"]}, "notes_on_the_results": {"doubts": ["From either of two starts, a single point for PBEsol's value kept under half the moments of the state that it repeats, so it may be another magnetic state's."]}, "run_times": ["r²SCAN relaxation of the crystal, in VASP (2 atoms): 70 s on 16 vCPUs (AMD EPYC).", "a search of cuts and their faces on the learned potential PET-MAD (14 atoms): 93 s on 16 vCPUs (AMD EPYC).", "r²SCAN relaxation of a slab, in VASP (14 atoms): 105 s on 16 vCPUs (AMD EPYC).", "r²SCAN trial of moments, in VASP (14 atoms): 1,219 s on 16 vCPUs (AMD EPYC).", "r²SCAN relaxation of a slab, from a shake, in VASP (14 atoms): 1,019 s on 16 vCPUs (AMD EPYC).", "a search of faces in a wider cell on the learned potential PET-MAD (56 atoms): 980 s on 16 vCPUs (AMD EPYC).", "r²SCAN relaxation of a slab, in VASP, 6 runs (56 atoms): 615 to 4,981 s each on 32 vCPUs (AMD EPYC, Intel Xeon).", "r²SCAN trial of moments, in VASP, 3 runs (56 atoms): 649 to 2,320 s each on 32 vCPUs (AMD EPYC, Intel Xeon).", "r²SCAN relaxation of a slab, from a shake, in VASP, 2 runs (56 atoms): 743 to 5,722 s each on 32 vCPUs (AMD EPYC).", "a search of a guest's sites on the learned potential PET-MAD (56 atoms): 321 s on 16 vCPUs (AMD EPYC).", "r²SCAN single point of the closed cell, in VASP, 5 runs (56 atoms): 141 to 556 s each on 32 vCPUs (AMD EPYC).", "r²SCAN single point of a slab, in VASP, 6 runs (56 atoms): 404 to 9,458 s each on 32 vCPUs (AMD EPYC, Intel Xeon).", "r²SCAN single point of a partly opened cut, in VASP, 14 runs (56 atoms): 449 to 4,237 s each on 32 vCPUs (AMD EPYC, Intel Xeon).", "PBEsol relaxation of the crystal, in VASP (2 atoms): 32 s on 16 vCPUs (AMD EPYC).", "PBEsol single point of the closed cell, in VASP, 2 runs (56 atoms): 166 to 542 s each on 32 vCPUs (AMD EPYC, Intel Xeon).", "PBEsol single point of a slab, in VASP, 6 runs (56 atoms): 249 to 1,902 s each on 32 vCPUs (AMD EPYC, Intel Xeon).", "PBEsol single point of a partly opened cut, in VASP, 2 runs (56 atoms): 215 to 728 s each on 32 vCPUs (AMD EPYC, Intel Xeon).", "r²SCAN+rVV10 single point of the closed cell, in VASP, 2 runs (56 atoms): 300 to 801 s each on 32 vCPUs (AMD EPYC, Intel Xeon).", "r²SCAN+rVV10 single point of a slab, in VASP, 4 runs (56 atoms): 581 to 6,084 s each on 32 vCPUs (AMD EPYC).", "r²SCAN+rVV10 single point of a partly opened cut, in VASP, 2 runs (56 atoms): 956 to 1,663 s each on 32 vCPUs (AMD EPYC, Intel Xeon).", "HSE06 single point of the closed cell, in VASP, 2 runs (56 atoms): 695 to 1,972 s each on 32 vCPUs (AMD EPYC).", "HSE06 single point of a slab, in VASP, 2 runs (56 atoms): 1,067 to 8,258 s each on 32 vCPUs (AMD EPYC, Intel Xeon).", "r²SCAN relaxation of the crystal with its guest, in VASP (56 atoms): 951 s on 32 vCPUs (AMD EPYC).", "r²SCAN relaxation of the crystal with its guest, from a shake, in VASP (56 atoms): 954 s on 32 vCPUs (AMD EPYC)."]}